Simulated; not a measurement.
{"formula": "Cs3TiF8", "space_group": "Cmcm", "property": "refractive index and optical absorption", "method": {"name": "r²SCAN by independent particles, moved to HSE06's gap, without excitons, local fields, phonons or spin–orbit coupling", "program": "dft", "known_error": "We have no test on magnets, and in our tests on 54 other crystals with direct gaps over 1.2 eV, it missed the refractive index measured below the gap by 3% on average."}, "notes": ["In a magnet one shift for all transitions is crude, and those within an ion's own shell, which colour many such crystals, are missing.", "The onsets share the error of HSE06's gap. We have no test on such magnets, and in our tests on 44 magnetic insulators of 3d metals HSE06 missed the measured gap by 0.7 eV on average.", "Coordinates of k are in the reciprocal axes of the conventional cell.", "The remaining notes are on the crystal's structure and ground state.", "Where the moments lie on non-metals, the gap in r²SCAN can be far narrower than a hybrid functional's.", "r²SCAN can choose the wrong magnetic order, or give one to a crystal that really has none."], "caution": "Some of these results are doubtful; see the notes after them.", "structure": {"cell": {"a": 8.564, "b": 16.962, "c": 7.093}, "sites": [["Cs", "4c", 0, 0.1946, 0.25], ["Cs", "8g", 0.2462, 0.9251, 0.25], ["Ti", "4c", 0, 0.6681, 0.25], ["F", "8f", 0, 0.0545, 0.0394], ["F", "8f", 0, 0.3378, 0.0153], ["F", "8g", 0.1513, 0.748, 0.25], ["F", "8g", 0.1587, 0.5919, 0.25]], "relaxed_in": "r²SCAN", "starting_structure": "a guess, made by putting other elements into another crystal's structure, and relaxing or resizing it with learned potentials"}, "values": {"refractive_index_at_long_wavelengths": 1.5, "electronic_permittivity": 2.26, "refractive_index_at_589_nm": 1.52, "refractive_index_at_589_nm_by_polarisation": {"along a": 1.48, "along b": 1.59, "along c": 1.49}, "birefringence_at_long_wavelengths": 0.09, "birefringence_at_589_nm": 0.105, "abbe_number": 44, "onset_of_direct_absorption_at_1_per_μm_eV": 4.73, "onset_above_band_gap_eV": 0.32, "onset_of_direct_absorption_at_10_per_μm_eV": 5.06, "direct_absorption_at_589_nm_per_μm": 0, "efficiency_of_an_ideal_solar_cell_0.5_μm_thick_by_direct_absorption_percent": 0.0}, "ground_state": {"method": "r²SCAN", "program": "dft", "energy_above_hull_meV_per_atom": 31, "magnetic_order": "ferromagnetic", "kind_of_order_is_decided_in_this_method": false}, "notes_on_the_results": {"notes": ["Every transition is moved up by 1.94 eV, which makes the least direct gap 4.41 eV, as in HSE06. That is also its band gap.", "The transition across r²SCAN's least direct gap, at the zone-boundary point k = (0, 1, 0), is forbidden or nearly so: its Kane energy 2|p|²/m is under 0.01 eV. The first transition at that point whose mean Kane energy is 1 eV or more lies 1.37 eV higher.", "Direct absorption that is under 1 per μm, but can still matter in a thick piece, begins at the least direct gap of 4.41 eV.", "Some polarisation reaches 1 per μm at 4.46 eV, but from 6.43 to 6.94 eV none does, and only at 7.22 eV do they all. By axis, it is first reached at 7.17 eV along a, 4.56 eV along b and 4.46 eV along c. In between, the strongest absorption falls back to 0.00 per μm, at 6.05 eV.", "Up to 11 eV, the mean ε₂, smoothed by 0.1 eV, has peaks of 1.8 at 5.8 eV, 4.2 at 8.1 eV, 0.99 at 9.0 eV and 2.8 at 10.6 eV.", "A weaker band lies below the main absorption, and the onset at 1 per μm may be either's.", "The remaining notes are on the crystal's structure and ground state.", "The magnetic order is undecided, since the lowest states are too close to rank with confidence.", "The gap depends on the order: in r²SCAN and on the same k-points, another state, with opposed spins and no net moment, has a gap that is 0.16 eV wider."]}, "run_times": {"this_property": ["HSE06 single point with band energies (24 atoms, 3×3×3 k-mesh, bands at 5 k-points, spin-polarised): 83 s on 16 vCPUs (Intel Xeon).", "r²SCAN single point with independent-particle optics (24 atoms, 128 k-points, 64-point k-mesh for the optics, 203 bands, k·p interpolation between the k-points, spin-polarised): 40 s on 16 vCPUs (AMD EPYC).", "r²SCAN single point with independent-particle optics (24 atoms, 128 k-points, 1 k-point for the optics, 50 empty bands, spin-polarised): 82 s on 16 vCPUs (Intel Xeon).", "Together these used 55 vCPU-minutes."]}}